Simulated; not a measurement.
{"reaction": "WCl5 + AlH3 → WHCl4 + AlH2Cl", "what": "Exchange of ligands in the gas: Cl on W changes places with H on the Al of AlH3.", "about": "One reaction of two uncharged molecules in the gas. The first is a precursor for atomic layer or chemical vapour deposition, a fragment of one or the product of its earlier exchanges, and the other a co-reactant, etchant, by-product or radical that it may meet. Such reactions run where doses overlap, and are only analogues of those on a surface. The reaction was listed by rule, so the same pair may react faster in another way, and its molecules may never have been made. Each is taken as a monomer, though some, such as BH3 and many of Al's, dimerise. Formulas show which atoms are joined, and no multiple bonds.", "method": {"program": "PySCF 2.15.1, in Gaussian basis sets with density fitting. Elements beyond Kr have scalar-relativistic core potentials, and lighter ones no relativity.", "search": "The learned potential OrbMol-v2 searched each molecule's shapes, conformers and spins. It sought the path from random guesses with the bonds half made, and by drawing the free molecules together, and followed each saddle down on both sides. Isomers of one complex are taken to interconvert freely.", "structures": "The lowest few forms of each molecule and the lowest path's saddles were relaxed in ωB97X-D3(BJ), in def2-TZVP with def2-SVP on C and H. So were that path's intermediates, and the reactants' complex and the deepest one where the potential binds them by over 34 kJ/mol, in one whole spin. That functional also gave the harmonic vibrations (by finite differences), the dipoles, the Mayer bond orders and the Hirshfeld charges, whose free atoms are spherical, spin-restricted Hartree–Fock ones. A structure that is marked as repeated is ωB97X-V's instead, as are its vibrations.", "energies": "Single points on those structures in def2-TZVPD, with no counterpoise correction. ωB97M-V is the main method, and each molecule has the spin that is lowest in it. Open shells are unrestricted, and so is a singlet saddle, pair's complex or molecule with a partly filled d shell, where ωB97X-D3(BJ) finds that lower. Those states were tested for stability only in that functional, from which the others start. The d⁰ molecules of Cr, Ru and Os were tested too, unless a doubt says otherwise, but are taken as open shells only where all four functionals prefer that by 8 kJ/mol or more, since exact exchange favours it. Other singlet molecules are restricted and untested. r²SCAN has no exact exchange, and usually puts barriers too low. Spin–orbit coupling is left out, but for the levels of free O, OH and halogen atoms, which are from separate first-order PBE0 runs in our DFT code.", "CCSD(T)": "On restricted Hartree–Fock orbitals with a frozen core, in def2-TZVPP, plus MP2's change on going to def2-QZVPP. It isn't extrapolated to a complete basis. Transition metals' outer s and p shells, and the d shells of Ga to Br and In to I, are correlated in these valence bases with no counterpoise correction, which overbinds their saddles and complexes (by up to 26 kJ/mol, or 39%, in a few tests in MP2).", "thermal_terms": "Ideal gases at 1 bar, of rigid rotors with unscaled harmonic vibrations, each in one conformer. The entropy of modes under about 100 cm⁻¹ is damped by Grimme's formula. All the methods share these terms.", "rates": "Transition-state theory from the free reactants over each saddle, with Eckart's tunnelling. That is in series with their meeting, as hard spheres 5 Å across, and with the products' parting, by detailed balance with such a meeting (or for a single product, with its falling apart at kT/h). They're forward rates, in the limit of high pressure, with any complex in a steady state. An error of 10 kJ/mol changes one eightfold at 300 °C. The shared entropies' error can be tenfold too, and isn't in the spread."}, "known_errors": ["Against measurements on small molecules, ωB97M-V missed three of our five marks. Its reaction enthalpies are off by 7 kJ/mol on average (8%) in 27 cases with no transition metal, which passed, and by 20 (24%) in 14 with one, which missed. Its 16 rates of abstraction are off threefold on average, which passed. Its 12 other rates are off twentyfold, and their changes between like cases by 106%, which missed. The worst are its only two of transition metals: Ti(NMe2)4 with NH3 is ten million times too slow, for no known reason, and Fe(CO)4 with H2, which changes spin, 20,000 times too fast. Its 20 activation energies are off by 7 kJ/mol (42%), which missed. In that order CCSD(T), which lacks that Ti case, is off by 6%, 16%, elevenfold, eightfold and 21%. Four more cases have no calculated rate. Nearly all the rates are of silanes and germanes, and none is of Mo, W, Ru, Rh or Ir, nor of an exchange between centres, a silylation, an addition to an oxo or a transfer of O.", "In 47 random cases with a rate, most of them small, a separate search from other random starts gave one over ten times higher in 1 (2%), by 300,000 times, and over ten times lower in 2.", "DFT refines only the potential's lowest saddle for a stage, unless that fails. "], "molecules": {"WCl5": {"spin": "doublet", "reacting_bonds": ["W–Cl 2.30 Å, order 1.10"], "charges_e": ["W +0.51"], "dipole_D": 0.77, "symmetry_number": 6}, "AlH3": {"spin": "singlet", "reacting_bonds": ["Al–H 1.59 Å, order 0.95"], "charges_e": ["Al +0.49"], "dipole_D": 0.0, "symmetry_number": 6}, "WHCl4": {"spin": "doublet", "reacting_bonds": ["W–H 1.68 Å, order 0.93"], "charges_e": ["W +0.49"], "dipole_D": 1.07, "symmetry_number": 1}, "AlH2Cl": {"spin": "singlet", "reacting_bonds": ["Al–Cl 2.10 Å, order 1.18"], "charges_e": ["Al +0.52"], "dipole_D": 1.3, "symmetry_number": 2}}, "reaction_enthalpy_at_298_K_kJ_mol": {"ωB97M-V": -84.2, "PW6B95-D3(BJ)": -74.9, "PBE0-D3(BJ)": -77.6, "r²SCAN-D4": -73.9, "CCSD(T)": -80.6, "range": "10.3 kJ/mol, 13% of their mean size", "signs": "agree"}, "of_which_zero_point_kJ_mol": 7.4, "reaction_entropy_at_298_K_J_mol_K": 34.9, "ωB97M-V_reaction_free_energy_at_1_bar_kJ_mol": {"100 °C": -97.3, "200 °C": -100.7, "300 °C": -104.2, "400 °C": -107.5}, "paths": [{"whole_spin": "doublet", "tries": 64, "path": "The lowest found. A lower one may exist.", "stages": [{"no_barrier": "On the potential the free reactants can fall together into the products' complex with no barrier. ωB97X-D3(BJ) single points at 20 places on that approach, from +2 to -205 kJ/mol over those molecules in their lowest spins, show none over 4 kJ/mol, though one between two of them wouldn't show, and that functional and basis tend to bind more than ωB97M-V does."}]}], "rates": {"no_saddle": "The methods enter only by the reaction's free energy, so their agreement says nothing of the rate's error.", "°C": [100, 200, 300, 400], "log10_rate_constant_cm3_per_molecule_and_s": {"hard spheres": [-9.4, -9.3, -9.3, -9.2]}, "ωB97M-V_log10_chance_per_collision": [0.0, 0.0, 0.0, 0.0], "ωB97M-V_limited_at_300_°C_by": "the reactants' meeting, so this is only a ceiling, and the need to line up can make the real rate far lower"}, "doubts": ["An open 5d shell has strong spin–orbit coupling, which is left out, and can move these energies by tens of kJ/mol.", "Some of these results are doubtful; see the notes after them."], "notes_on_the_results": {"doubts": ["At 100 °C and 1 bar a complex's free energy in ωB97M-V is 90 kJ/mol under both the free reactants' and the products'. So once collisions have cooled it the pair can be held there, and the products may come far more slowly than this rate, which counts only free reactants."]}, "run_times": ["search over shapes, conformers and spins, with the learned potential OrbMol-v2, 4 runs (4 to 6 atoms): 13 to 28 s each on 4 vCPUs (AMD EPYC, Intel Xeon).", "ωB97X-D3(BJ) relaxations and vibrations, and single points in four functionals, in PySCF, 2 runs (6 atoms): 1,281 to 1,793 s each on 16 vCPUs (AMD EPYC).", "ωB97X-D3(BJ) relaxations and vibrations, and single points in four functionals, in PySCF, 2 runs (4 atoms): 15 to 25 s each on 4 vCPUs (AMD EPYC).", "search for a reaction's path, with the learned potential OrbMol-v2 (10 atoms): 180 s on 16 vCPUs (AMD EPYC).", "ωB97X-D3(BJ) single points along a path, in PySCF (10 atoms): 2,291 s on 8 vCPUs (AMD EPYC).", "ωB97X-D3(BJ) relaxation of a complex, its vibrations, and single points in four functionals, in PySCF, 2 runs (10 atoms): 1,806 to 4,271 s each on 8 vCPUs (AMD EPYC).", "ωB97X-V relaxation of a complex, its vibrations, and single points in four functionals, in PySCF, 2 runs (10 atoms): 1,086 to 2,705 s each on 32 vCPUs (AMD EPYC).", "CCSD(T) in a triple-zeta basis, and MP2 in that and a quadruple-zeta one, in PySCF, 2 runs (6 atoms): 2,013 to 5,439 s each on 16 vCPUs (AMD EPYC).", "CCSD(T) in a triple-zeta basis, and MP2 in that and a quadruple-zeta one, in PySCF, 2 runs (4 atoms): 7 to 17 s each on 4 vCPUs (AMD EPYC)."]}